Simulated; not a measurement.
{"material": "P4/nmm CaHCl(001) on R-3m KLaO₂(10-14)", "family": "junctions of semiconductors and insulators", "design": {"substrate": "KLaO2", "film": "CaHCl", "fit": 1}, "method": "One abrupt interface between two stoichiometric slabs in vacuum, at 0 K, with the film strained to the substrate. Indices are on the axes of each space group's standard setting. Each crystal was relaxed beforehand in r²SCAN+rVV10 in VASP. The learned potential PET-MAD ranked its faces and endings, and with D3 chose the arrangement, and but for magnetic metals and some other magnets set the film's thinning and inner displacements and each slab's far face, which DFT holds as they are. r²SCAN+rVV10 in our DFT code (PAW, 480 eV, dipole correction) relaxed up to 6 Å on each side of the interface, and the same atoms of each slab alone, for up to three pairs of endings. The values are those of the pair with the highest work of separation less the cost of its two cuts, which is the potential's less what the bare slabs gain in DFT. Band edges are those of the unstrained bulk crystals in HSE06, plus any spin–orbit shift from r²SCAN in VASP, lined up by the atoms' potentials in each slab's middle, and followed to the interface along any field there.", "check_against_measurements": {"summary": "The valence offsets were compared with published measurements on 103 pairs, whatever face was measured, and the conduction offsets on 40, many of them derived from measured gaps. They were 0.91 and 0.93 eV off (root mean square). Half of the valence offsets were within 0.38 eV, but 19 missed by over 1 eV, and the worst by 3.9 eV. Sorted afterwards, those with a face that is said to be made neutral by a partly filled plane, or with a warning of a field, did no better than predicting no change, and those with a gap of over 6 eV were about 1.2 eV off. The work and the dipole are unchecked. About a fifth of the library was added after this comparison: most of its magnets, ordered alloys and semimetals, every crystal of over 24 atoms, and those with Pr, Nd or a noble gas.", "properties": {"valence offset": {"bar": "missed, with a mean error in a change of 0.92 eV, against a bar of 0.35 and 1.76 for predicting no change", "least_change_taken_as_resolved": "0.95 eV"}, "conduction offset": {"bar": "missed, with a mean error in a change of 0.70 eV, against a bar of 0.35 and 1.42 for predicting no change", "least_change_taken_as_resolved": "0.95 eV"}}}, "known_limit": "Our DFT code often warns that a k-mesh, which is shifted off Γ, lacks the crystal's symmetry. For 107 bulk crystals with that warning, the HSE06 gaps were within 0.1 eV of VASP's. Its effect on the slabs is untested.", "warnings": ["Nothing tests how far the two crystals would react in time, or whether this interface could be grown. Other faces, endings or oxygen contents can give very different values."], "substrate": {"formula": "KLaO2", "space_group": "R-3m", "lattice_lengths_A": [3.703, 3.703, 18.497], "face": "(10-14)", "cells_in_the_ending": 1, "outer_planes_before_relaxing": "KLaO, O at 0.4 Å, KLaO at 2.8 Å", "on_the_relaxed_bare_face": "each element's outermost atom lies at a depth of 0.0 Å for K, 0.1 Å for O and 0.1 Å for La", "hse06_gap_eV": 5.13, "r2scan_rvv10_gap_without_spin_orbit_coupling_eV": 4.18, "spin_orbit_coupling_included": true, "bare_ionisation_energy_eV": 4.73, "bare_electron_affinity_eV": -0.4}, "film": {"formula": "CaHCl", "space_group": "P4/nmm", "lattice_lengths_A": [3.808, 3.808, 6.808], "face": "(001)", "cells_in_the_ending": 1, "outer_planes_before_relaxing": "Cl, Ca at 1.1 Å, H₂ at 2.4 Å", "on_the_relaxed_bare_face": "each element's outermost atom lies at a depth of 0.0 Å for Cl, 1.2 Å for Ca and 2.5 Å for H", "note": "The lattice lengths are the unstrained crystal's, and the bare levels the strained film's.", "hse06_gap_eV": 4.92, "r2scan_rvv10_gap_without_spin_orbit_coupling_eV": 4.17, "spin_orbit_coupling_included": false, "bare_ionisation_energy_eV": 7.17, "bare_electron_affinity_eV": 2.25}, "fit": "2 cells of CaHCl(001) on 1 of KLaO₂(10-14), with [100] along [1-210], in 27.8 Å² and 64 atoms; the film is strained by −1.5% and −2.7% in the plane and +3.5% along its normal", "values": {"valence_offset_eV": -2.1, "conduction_offset_eV": -2.31, "work_of_separation_J_per_m2": 0.35, "shortest_distance_across_A": 3.13, "interface_dipole_eV": 0.34, "alignment": "staggered (type II), with the lower conduction edge in CaHCl and the higher valence edge in KLaO₂"}, "standard_errors": {}, "definitions": {"valence_offset_eV": "The film's valence edge less the substrate's.", "conduction_offset_eV": "The film's conduction edge less the substrate's.", "work_of_separation_J_per_m2": "The energy to part the interface into two relaxed slabs, with the film still strained.", "shortest_distance_across_A": "The shortest distance between an atom of the substrate and one of the film.", "interface_dipole_eV": "How far joining raises the film's levels against the substrate's, from where a common vacuum level puts them."}, "search": ["the learned potential PET-MAD, with D3's dispersion, relaxed 32 placings, and has a work of separation of 0.47 J/m² for this one", "KLaO₂ ends, before relaxing and in one cell of its face, in KLaO, O at 0.4 Å, KLaO at 2.8 Å", "CaHCl ends, before relaxing and in one cell of its face, in Cl, Ca at 1.1 Å, H₂ at 2.4 Å"], "other_endings": [], "bonding": "shortest distance across 3.13 Å (Cl–K, the film's atom first); contacts within 1.17 times their covalent radii and 0.7 Å of both atoms' shortest: Cl–K 3.6 per nm² at 3.13 Å, Cl–La 3.6 per nm² at 3.20 Å", "structure": {"cell_A": [[3.703, 0.0, 0.0], [0.0, 7.503, 0.0], [0.0, 0.0, 51.2]], "symbols": "O K La O O K La O O K La O O K La O O K La O O K La O O K La O Cl Ca H H Ca Cl Cl Ca H H Ca Cl Cl Ca H H Ca Cl Cl Ca H H Ca Cl Cl Ca H H Ca Cl Cl Ca H H Ca Cl", "substrate_atoms": 28, "positions_from_the_learned_potential_A": [[1.85, 6.31, 6.63], [0.0, 4.12, 6.54], [3.7, 0.26, 6.7], [1.85, 1.93, 6.88], [0.0, 0.55, 9.03], [1.85, 5.88, 9.3], [1.85, 2.17, 9.24], [3.7, 3.74, 9.48], [1.85, 2.35, 11.71], [3.7, 0.19, 11.91], [3.7, 3.94, 11.91], [1.85, 5.54, 12.1], [0.0, 4.18, 14.35], [1.85, 2.02, 14.54], [1.85, 5.77, 14.54], [3.7, 7.37, 14.74], [1.85, 6.01, 16.98], [3.7, 3.85, 17.18], [3.7, 0.1, 17.18], [1.85, 1.69, 17.37], [0.01, 0.28, 19.58], [1.85, 5.64, 19.81], [1.85, 1.88, 19.85], [0.0, 3.48, 20.02], [1.86, 2.1, 22.19], [0.02, 7.41, 22.5], [3.7, 3.76, 22.42], [1.86, 5.21, 22.47], [1.87, 5.36, 44.66], [0.02, 3.49, 43.48], [0.02, 5.36, 42.15], [1.87, 3.49, 42.15], [1.87, 5.36, 40.82], [0.02, 3.48, 39.72], [1.87, 5.36, 37.57], [0.02, 3.48, 36.46], [0.02, 5.36, 35.12], [1.87, 3.48, 35.12], [1.87, 5.36, 33.77], [0.02, 3.48, 32.67], [1.87, 5.36, 30.52], [0.02, 3.49, 29.47], [0.01, 5.36, 28.09], [1.87, 3.49, 28.09], [1.87, 5.37, 26.78], [0.01, 3.47, 25.61], [1.87, 1.61, 44.66], [0.02, 7.24, 43.48], [0.02, 1.61, 42.15], [1.87, 7.24, 42.15], [1.87, 1.61, 40.82], [0.02, 7.23, 39.72], [1.87, 1.61, 37.57], [0.02, 7.23, 36.46], [0.02, 1.61, 35.12], [1.87, 7.23, 35.12], [1.87, 1.61, 33.77], [0.02, 7.23, 32.67], [1.87, 1.61, 30.52], [0.02, 7.24, 29.47], [0.01, 1.61, 28.1], [1.87, 7.23, 28.1], [1.87, 1.6, 26.81], [0.02, 7.25, 25.6]], "relaxed_positions_A": [[1.85, 6.31, 6.63], [0.0, 4.12, 6.54], [3.7, 0.26, 6.7], [1.85, 1.93, 6.88], [0.0, 0.55, 9.03], [1.85, 5.88, 9.3], [1.85, 2.17, 9.24], [3.7, 3.74, 9.48], [1.85, 2.35, 11.71], [3.7, 0.19, 11.91], [3.7, 3.94, 11.91], [1.85, 5.54, 12.1], [0.0, 4.18, 14.35], [1.85, 2.02, 14.54], [1.85, 5.77, 14.54], [3.7, 7.37, 14.74], [1.85, 6.01, 16.98], [3.7, 3.85, 17.18], [3.7, 0.1, 17.18], [1.85, 1.69, 17.37], [0.0, 0.31, 19.63], [1.85, 5.65, 19.8], [1.85, 1.89, 19.84], [0.0, 3.51, 20.06], [1.86, 2.12, 22.24], [0.01, 7.43, 22.47], [3.7, 3.76, 22.41], [1.86, 5.23, 22.54], [1.87, 5.38, 44.63], [0.02, 3.5, 43.45], [0.01, 5.37, 42.12], [1.87, 3.5, 42.12], [1.86, 5.38, 40.78], [0.01, 3.5, 39.68], [1.87, 5.37, 37.53], [0.01, 3.5, 36.43], [0.01, 5.37, 35.08], [1.87, 3.5, 35.08], [1.87, 5.37, 33.74], [0.01, 3.5, 32.63], [1.87, 5.37, 30.48], [0.01, 3.5, 29.38], [0.01, 5.38, 28.03], [1.87, 3.51, 28.04], [1.87, 5.38, 26.68], [0.01, 3.48, 25.6], [1.87, 1.63, 44.63], [0.02, 7.25, 43.45], [0.01, 1.62, 42.12], [1.87, 7.25, 42.12], [1.86, 1.62, 40.78], [0.01, 7.25, 39.68], [1.87, 1.62, 37.53], [0.01, 7.25, 36.43], [0.01, 1.62, 35.08], [1.87, 7.25, 35.08], [1.87, 1.62, 33.74], [0.01, 7.25, 32.63], [1.87, 1.62, 30.48], [0.01, 7.24, 29.39], [0.01, 1.62, 28.07], [1.87, 7.24, 28.05], [1.87, 1.62, 26.74], [0.01, 7.28, 25.59]], "largest_force_eV_per_A": 0.022}, "run_times": ["structure search with the learned potential PET-MAD and D3 (64 atoms): 101 s on 16 vCPUs (AMD EPYC).", "r²SCAN+rVV10 potentials and edges of a bulk crystal in our DFT code, 2 runs (4 to 6 atoms): 4 s each on 16 vCPUs (AMD EPYC).", "HSE06 band edges of a bulk crystal in our DFT code, 2 runs (4 to 6 atoms): 6 s each on 16 vCPUs (AMD EPYC).", "r²SCAN+rVV10 relaxation of a slab in our DFT code, 3 runs (28 to 64 atoms): 16 to 98 s each on 16 vCPUs (AMD EPYC).", "r²SCAN+rVV10 single point of a slab in our DFT code, 3 runs (28 to 64 atoms): 19 to 64 s each on 16 vCPUs (AMD EPYC)."]}